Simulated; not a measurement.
{"formula": "Fr(NH3)2NH2", "space_group": "C222_1", "property": "orbital make-up of the electronic states", "method": {"name": "r²SCAN+rVV10, with Löwdin's projections of the states", "program": "our DFT code", "known_error": "In our tests on 61 crystals, our DFT code and VASP agreed within 0.05 eV on a centre and 1 point on a share nine times in ten, but another choice of orbitals often changes a share by 10 to 60% of itself, and typically moves a centre by 0.1 eV, or by 0.3 for an early metal's d and 0.7 for a metal's p."}, "notes": ["Our DFT code projects the states on free atoms' orbitals, made orthogonal by Löwdin's method, and our own script averages over energy, so counts and shares are approximate.", "A shell's centre is the mean energy of the middle 80% of its filled states, over all its element's atoms, and its marks are the means around their 10% and 90% points. Its count includes its share of the bonds, so a formally empty shell has one too.", "What a shell has below the lowest energy that is counted, as in the 2s bands of N, O and F, is left out, so its count can be short.", "Energies are from the valence-band top, and states are counted down to −12 eV. A shell may have gaps between its marks, so its centre is a mean and needn't be a level. Weight in a distant band can pull a mark far out, and the centre too.", "The shares of the highest filled and the lowest empty state are means over any states that are degenerate with them. Those within 0.3 eV can differ, since a flatter band nearby can outweigh that state.", "The values leave out spin–orbit coupling.", "The remaining notes are on the crystal's structure and ground state.", "Nearly all the compounds of Fr from which the hull is built are copies of like elements' compounds, so a missing competing phase is likelier than usual.", "The gap in r²SCAN+rVV10 is typically 20 to 30% too narrow, by our tests."], "caution": "Some of these results are doubtful; see the notes after them.", "values": {"filled_shells": {"N 2p": {"electrons_per_atom": 4.4, "centre_eV": -4.57, "lower_mark_eV": -7.9, "upper_mark_eV": -0.6}, "H 1s": {"electrons_per_atom": 0.5, "centre_eV": -7.04, "lower_mark_eV": -8.1, "upper_mark_eV": -4.3}}, "shares_within_0.3_eV_of_the_valence_band_top_percent": {"N 2p": 93, "H 1s": 3, "the rest": 4}, "shares_within_0.3_eV_of_the_conduction_band_bottom_percent": {"H 1s": 17, "N 2p": 4, "the rest": 78}, "shares_of_the_highest_filled_state_percent": {"N 2p": 95, "H 1s": 2, "the rest": 3}, "shares_of_the_lowest_empty_state_percent": {"H 1s": 16, "N 2p": 2, "the rest": 81}}, "structure": {"cell": {"a": 6.331, "b": 10.893, "c": 7.568}, "sites": [["Fr", "4b", 0, 0.0437, 0.25], ["N", "4a", 0.6035, 0, 0], ["N", "8c", 0.3175, 0.2779, 0.411], ["H", "8c", 0.0017, 0.5029, 0.8947], ["H", "8c", 0.1679, 0.3042, 0.4437], ["H", "8c", 0.322, 0.2772, 0.2766], ["H", "8c", 0.163, 0.3126, 0.9511]], "relaxed_in": "r²SCAN+rVV10", "starting_structure": "a guess, made by putting other elements into another crystal's structure, with its cell estimated from like compounds, by learned potentials and a fit to DFT's volumes"}, "ground_state": {"method": "r²SCAN+rVV10", "program": "our DFT code", "energy_above_hull_meV_per_atom": 19, "magnetic_order": "none"}, "notes_on_the_results": {"notes": ["The rest of the states lies in shells that aren't named, such as most elements' outer s, or in no orbital, as between the atoms. At the conduction-band bottom it is so large that the named shells are a poor description. Most metals' empty p shells aren't projected on, so their neighbours' counts and shares take in part of that weight.", "The remaining notes are on the crystal's structure and ground state.", "The crystal's relaxation moved far from the starting structure."]}, "run_times": {"this_property": ["Our DFT code, r²SCAN+rVV10 single point with density of states (24 atoms, 100 k-points, 800-point k-mesh for the density of states): 46 s on 16 vCPUs (Intel Xeon)."]}}